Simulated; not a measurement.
{"material": "Pmn2₁ TaIrTe₄(001) on P-4m2 CdZnTe₂(100) [zincblende (110)]", "family": "metals on semiconductors and insulators", "design": {"substrate": "CdZnTe2", "film": "TaIrTe4", "fit": 1}, "method": "One abrupt interface between two stoichiometric slabs in vacuum, at 0 K, with the film strained to the substrate. Indices are on the axes of each space group's standard setting. Each crystal was relaxed beforehand in r²SCAN+rVV10 in VASP. The learned potential PET-MAD ranked its faces and endings, and with D3 chose the arrangement, and but for magnetic metals and some other magnets set the film's thinning and inner displacements and each slab's far face, which DFT holds as they are. r²SCAN+rVV10 in our DFT code (PAW, 480 eV, dipole correction) relaxed up to 6 Å on each side of the interface, and the same atoms of each slab alone, for up to three pairs of endings. The values are those of the pair with the highest work of separation less the cost of its two cuts, which is the potential's less what the bare slabs gain in DFT. Band edges are those of the unstrained bulk crystals in HSE06, plus any spin–orbit shift from r²SCAN in VASP, lined up by the atoms' potentials in each slab's middle, and followed to the interface along any field there.", "check_against_measurements": {"summary": "The barriers were compared with published measurements on 249 pairs, whatever face was measured and with a pair's two barriers related by its measured gap, and were 0.45 eV off for electrons and 0.53 for holes (root mean square), with the largest misses on wide gaps. Their differences between two substrates under one metal beat predicting none, though for electrons only narrowly without the gaps of over 5 eV, but those between two metals on one substrate didn't: they were 0.44 eV off against 0.38, though 70% of those measured at 0.2 eV or more had the right sign. The works were compared with those of 62 pairs, mostly from liquid drops on ceramics or glass and then raised by 28% (the median by which the solid metals' calculated surface energies exceed their liquids' measured surface tensions), and were 0.76 J/m² too high on average, most of all on nitrides, SiC and diamond, and their differences were worse than predicting none (1.04 against 0.54 J/m²). The dipole is unchecked. Where two metals' barriers were calculated to differ by 0.65 eV or more, the measured difference was typically a third of that, so a ranking of metals is the calculation's, and may not hold in real contacts. The 25 electron barriers that were calculated at 0.6 eV or less, with 1.5 eV or more for holes, were 0.5 eV too low on average. About a fifth of the library was added after this comparison: most of its magnets, ordered alloys and semimetals, every crystal of over 24 atoms, and those with Pr, Nd or a noble gas. Eleven electron barriers with those metals, seven of them Cr's, were then 0.77 eV off, or 0.43 without Cr on BN, which was 2.2 eV too low. Three more were stopped unfinished.", "properties": {"electron barrier": {"bar": "missed, with an error in a change of substrate of 0.63 eV, against a bar of 0.40 and 1.31 for predicting no change", "least_change_taken_as_resolved": "0.65 eV"}, "hole barrier": {"bar": "missed, with an error in a change of substrate of 0.80 eV, against a bar of 0.40 and 1.71 for predicting no change", "least_change_taken_as_resolved": "0.8 eV"}}, "failed": {"a barrier's change between two metals on one substrate": "an error of 0.44 eV, against a bar of 0.40 and 0.38 for predicting no change", "work of separation": "an error in a change of 1.04 J/m², against a bar of 0.45 and 0.54 for predicting no change"}}, "known_limit": "Against measurements of liquid metals on crystals with a gap, this method's works of separation did worse than predicting no change. They are those of ideal, clean faces, and can be many times the measured ones, above all on diamond, SiC and nitrides.", "warnings": ["Under this face, CdZnTe₂'s ordered cell has planes with unlike shares of Cd and Zn, where a random alloy's are alike. So its bare levels and the values belong to this ordering and ending, and needn't be the alloy's.", "CdZnTe₂ is a small ordered cell, which stands for a crystal whose mixed atoms are usually disordered. Its gap and band edges may differ from a random one's by a few tenths of an eV.", "Nothing tests how far the two crystals would react in time, or whether this interface could be grown. Other faces, endings or oxygen contents can give very different values."], "caution": "Some of these results are doubtful; see the notes after them.", "substrate": {"formula": "CdZnTe2", "space_group": "P-4m2", "lattice_lengths_A": [4.431, 4.431, 6.381], "face": "(100)", "cells_in_the_ending": 1, "outer_planes_before_relaxing": "CdTe, ZnTe at 2.2 Å", "on_the_relaxed_bare_face": "each element's outermost atom lies at a depth of 0.0 Å for Te, 0.7 Å for Cd and 2.3 Å for Zn", "hse06_gap_eV": 1.53, "r2scan_rvv10_gap_without_spin_orbit_coupling_eV": 1.36, "spin_orbit_coupling_included": true, "bare_ionisation_energy_eV": 5.32, "bare_electron_affinity_eV": 3.79}, "film": {"formula": "TaIrTe4", "space_group": "Pmn2_1", "lattice_lengths_A": [3.817, 12.539, 13.399], "face": "(001)", "cells_in_the_ending": 1, "outer_planes_before_relaxing": "Te₂, Te₂ at 0.6 Å, Ta₂Ir₂ at 2.0 Å", "on_the_relaxed_bare_face": "each element's outermost atom lies at a depth of 0.0 Å for Te, 1.9 Å for Ta and 1.9 Å for Ir", "note": "The lattice lengths are the unstrained crystal's, and the bare levels the strained film's.", "bare_work_function_eV": 4.64}, "fit": "3 cells of TaIrTe₄(001) on 5 of CdZnTe₂(100), with [100] along [02-1], in 141.3 Å² and 172 atoms; the film is strained by +3.3% and −4.7% in the plane and +1.8% along its normal", "values": {"electron_barrier_eV": 1.01, "hole_barrier_eV": 0.52, "work_of_separation_J_per_m2": 0.22, "shortest_distance_across_A": 3.3, "interface_dipole_eV": -0.16}, "standard_errors": {"work_of_separation_J_per_m2": 0.01, "electron_barrier_eV": 0.16, "hole_barrier_eV": 0.16, "interface_dipole_eV": 0.11, "shortest_distance_across_A": 0.24}, "definitions": {"electron_barrier_eV": "The substrate's conduction edge less the Fermi level.", "hole_barrier_eV": "The Fermi level less the substrate's valence edge.", "work_of_separation_J_per_m2": "The energy to part the interface into two relaxed slabs, with the film still strained.", "shortest_distance_across_A": "The shortest distance between an atom of the substrate and one of the film.", "interface_dipole_eV": "How far joining raises the film's levels against the substrate's, from where a common vacuum level puts them.", "standard_errors": "Rough allowances for tied endings, a field in a slab, charge in r²SCAN's bands or a semimetal's gap on the k-mesh. They aren't statistical, and leave out the method's own error."}, "search": ["the learned potential PET-MAD, with D3's dispersion, relaxed 32 placings of 2 pairs of endings, and has a work of separation of 0.26 J/m² for this one", "CdZnTe₂ ends, before relaxing and in one cell of its face, in CdTe, ZnTe at 2.2 Å", "TaIrTe₄ ends, before relaxing and in one cell of its face, in Te₂, Te₂ at 0.6 Å, Ta₂Ir₂ at 2.0 Å", "CdZnTe₂'s indices are on its ordered cell's axes, and its (100) is the (110) face of its parent zincblende"], "other_endings": ["in the same DFT with CdZnTe₂ ending in ZnTe, CdTe at 2.2 Å, which ranks 0.02 J/m² behind: electron barrier 0.68 eV, hole barrier 0.85 eV, dipole +0.07 eV and work of separation 0.20 J/m², with a bare ionisation energy of 5.42 eV for CdZnTe₂ and Te–Te nearest across (its joined cell's furthest atom, of Zn, moved 0.73 Å)", "another pair of endings ties with the first, in this ranking or in the potential's alone, so its values could have come first"], "bonding": "shortest distance across 3.30 Å (Te–Cd, the film's atom first); contacts within 1.17 times their covalent radii and 0.7 Å of both atoms' shortest: none", "structure": {"cell_A": [[-8.861, 6.381, 0.0], [-4.431, -12.761, 0.0], [0.0, 0.0, 48.0]], "symbols": "Zn Te Cd Te Zn Te Cd Te Zn Te Cd Te Zn Te Cd Te Zn Te Cd Te Zn Te Cd Te Zn Te Cd Te Zn Te Cd Te Zn Te Cd Te Zn Te Cd Te Zn Te Cd Te Zn Te Cd Te Zn Te Cd Te Zn Te Cd Te Zn Te Cd Te Zn Te Cd Te Zn Te Cd Te Zn Te Cd Te Zn Te Cd Te Zn Te Cd Te Zn Te Cd Te Zn Te Cd Te Zn Te Cd Te Zn Te Cd Te Zn Te Cd Te Te Te Te Te Ta Ir Ir Ta Te Te Te Te Te Te Te Te Ta Ir Ir Ta Te Te Te Te Te Te Te Te Ta Ir Ir Ta Te Te Te Te Te Te Te Te Ta Ir Ir Ta Te Te Te Te Te Te Te Te Ta Ir Ir Ta Te Te Te Te Te Te Te Te Ta Ir Ir Ta Te Te Te Te", "substrate_atoms": 100, "positions_from_the_learned_potential_A": [[-6.65, -3.6, 7.89], [-8.86, -4.74, 7.1], [-8.86, -6.29, 9.44], [-6.65, -1.66, 9.61], [-6.65, -3.19, 11.77], [-8.86, -4.65, 11.77], [-8.86, -6.38, 13.98], [-6.65, -1.73, 13.98], [-6.65, -3.19, 16.2], [-8.86, -4.65, 16.2], [-8.86, -6.38, 18.41], [-6.65, -1.73, 18.41], [-6.65, -3.19, 20.63], [-8.86, -4.65, 20.63], [-8.87, -6.4, 22.81], [-6.64, -1.69, 22.81], [-6.67, -3.06, 25.06], [-8.83, -4.61, 24.99], [-8.81, -6.72, 26.74], [-6.69, -1.9, 27.4], [-6.65, 2.78, 7.89], [-8.86, 1.64, 7.1], [-8.86, 0.09, 9.44], [-6.65, 4.72, 9.61], [-6.65, 3.19, 11.77], [-8.86, 1.73, 11.77], [-8.86, 0.0, 13.98], [-6.65, 4.65, 13.98], [-6.65, 3.19, 16.2], [-8.86, 1.73, 16.2], [-8.86, 0.0, 18.41], [-6.65, 4.65, 18.41], [-6.65, 3.19, 20.63], [-8.86, 1.73, 20.63], [-8.84, 0.06, 22.9], [-6.65, 4.62, 22.86], [-6.68, 3.18, 25.1], [-8.83, 1.64, 25.24], [-8.86, -0.13, 27.51], [-6.6, 4.57, 27.31], [-2.22, -3.6, 7.89], [-4.43, -4.74, 7.1], [-4.43, -6.29, 9.44], [-2.22, -1.66, 9.61], [-2.22, -3.19, 11.77], [-4.43, -4.65, 11.77], [-4.43, -6.38, 13.98], [-2.22, -1.73, 13.98], [-2.22, -3.19, 16.2], [-4.43, -4.65, 16.2], [-4.43, -6.38, 18.41], [-2.22, -1.73, 18.41], [-2.22, -3.19, 20.63], [-4.43, -4.65, 20.63], [-4.44, -6.36, 22.84], [-2.19, -1.75, 22.84], [-2.16, -3.24, 25.03], [-4.46, -4.59, 25.03], [-4.43, -6.76, 26.72], [-2.2, -1.91, 27.26], [-6.65, -9.98, 7.89], [-4.43, 1.64, 7.1], [-4.43, 0.09, 9.44], [-6.65, -8.04, 9.61], [-6.65, -9.57, 11.77], [-4.43, 1.73, 11.77], [-4.43, 0.0, 13.98], [-6.65, -8.11, 13.98], [-6.65, -9.57, 16.2], [-4.43, 1.73, 16.2], [-4.43, 0.0, 18.41], [-6.65, -8.11, 18.41], [-6.65, -9.57, 20.63], [-4.43, 1.73, 20.63], [-4.39, 0.0, 22.83], [-6.64, -8.12, 22.84], [-6.65, -9.56, 25.07], [-4.43, 1.73, 25.07], [-4.46, -0.4, 26.82], [-6.63, -8.26, 27.33], [-11.08, -3.6, 7.89], [-4.43, -11.12, 7.1], [-4.43, -12.67, 9.44], [-11.08, -1.66, 9.61], [-11.08, -3.19, 11.77], [-4.43, -11.03, 11.77], [0.0, 0.0, 13.98], [-11.08, -1.73, 13.98], [-11.08, -3.19, 16.2], [-4.43, -11.03, 16.2], [0.0, 0.0, 18.41], [-11.08, -1.73, 18.41], [-11.08, -3.19, 20.63], [-4.43, -11.03, 20.63], [-13.28, -6.38, 22.83], [-11.06, -1.68, 22.8], [-11.03, -3.14, 24.99], [-4.4, -10.98, 25.02], [-8.86, 6.02, 26.76], [-11.04, -1.84, 27.23], [-5.82, -10.66, 40.9], [-5.19, -3.35, 40.88], [-4.76, 0.47, 40.43], [-8.45, -4.86, 40.34], [-7.71, -10.16, 38.97], [-7.1, -2.9, 39.02], [-4.79, -9.13, 38.91], [-4.18, -1.87, 38.91], [-6.39, -5.04, 37.64], [-2.71, 0.26, 37.47], [-6.68, -8.65, 37.05], [-6.09, -1.4, 37.0], [-7.57, -3.55, 34.2], [-3.74, 1.96, 34.17], [-4.18, -1.87, 33.72], [-4.88, -9.32, 33.58], [-5.64, -4.03, 32.31], [-6.26, -11.27, 32.32], [-8.57, -5.07, 32.19], [-4.76, 0.47, 32.23], [-6.98, -9.14, 30.93], [-6.19, -1.68, 30.86], [-6.65, -5.48, 30.33], [-2.85, 0.01, 30.31], [-11.73, -6.41, 40.9], [-2.23, -5.48, 40.88], [-1.8, -1.66, 40.43], [-5.5, -6.99, 40.34], [-4.75, -12.29, 38.97], [-4.15, -5.03, 39.02], [-10.7, -4.87, 38.91], [-10.09, 2.39, 38.91], [-3.43, -7.17, 37.64], [-8.62, 4.51, 37.47], [-12.59, -4.39, 37.05], [-3.13, -3.52, 37.0], [-4.58, -5.68, 34.21], [-0.76, -0.19, 34.15], [-10.08, 2.35, 33.65], [-10.83, -5.07, 33.55], [-2.73, -6.13, 32.22], [-12.18, -7.04, 32.26], [-5.64, -7.17, 32.22], [-1.81, -1.67, 32.21], [-4.04, -11.28, 30.83], [-3.29, -3.79, 30.74], [-3.81, -7.66, 30.34], [-8.8, 4.21, 30.29], [-8.78, -8.53, 40.9], [-8.14, -1.22, 40.88], [-7.71, 2.6, 40.43], [-11.41, -2.74, 40.34], [-10.66, -8.04, 38.97], [-10.05, -0.78, 39.02], [-7.75, -7.0, 38.91], [-7.14, 0.26, 38.91], [-9.34, -2.92, 37.64], [-5.66, 2.39, 37.47], [-9.63, -6.52, 37.05], [-9.04, 0.73, 37.0], [-10.52, -1.43, 34.12], [-6.72, 4.06, 34.13], [-7.17, 0.24, 33.66], [-7.89, -7.2, 33.6], [-8.61, -1.93, 32.23], [-9.24, -9.16, 32.29], [-11.54, -2.95, 32.12], [-7.69, 2.56, 32.16], [-9.92, -7.01, 30.87], [-9.18, 0.41, 30.6], [-9.61, -3.45, 30.29], [-5.79, 2.09, 30.25]], "relaxed_positions_A": [[-6.65, -3.6, 7.89], [-8.86, -4.74, 7.1], [-8.86, -6.29, 9.44], [-6.65, -1.66, 9.61], [-6.65, -3.19, 11.77], [-8.86, -4.65, 11.77], [-8.86, -6.38, 13.98], [-6.65, -1.73, 13.98], [-6.65, -3.19, 16.2], [-8.86, -4.65, 16.2], [-8.86, -6.38, 18.41], [-6.65, -1.73, 18.41], [-6.65, -3.19, 20.63], [-8.86, -4.65, 20.63], [-8.88, -6.4, 22.82], [-6.64, -1.69, 22.81], [-6.67, -3.05, 25.06], [-8.83, -4.6, 25.0], [-8.8, -6.74, 26.7], [-6.67, -1.91, 27.42], [-6.65, 2.78, 7.89], [-8.86, 1.64, 7.1], [-8.86, 0.09, 9.44], [-6.65, 4.72, 9.61], [-6.65, 3.19, 11.77], [-8.86, 1.73, 11.77], [-8.86, 0.0, 13.98], [-6.65, 4.65, 13.98], [-6.65, 3.19, 16.2], [-8.86, 1.73, 16.2], [-8.86, 0.0, 18.41], [-6.65, 4.65, 18.41], [-6.65, 3.19, 20.63], [-8.86, 1.73, 20.63], [-8.85, 0.06, 22.91], [-6.65, 4.62, 22.85], [-6.69, 3.18, 25.09], [-8.83, 1.61, 25.26], [-8.88, -0.18, 27.53], [-6.61, 4.58, 27.3], [-2.22, -3.6, 7.89], [-4.43, -4.74, 7.1], [-4.43, -6.29, 9.44], [-2.22, -1.66, 9.61], [-2.22, -3.19, 11.77], [-4.43, -4.65, 11.77], [-4.43, -6.38, 13.98], [-2.22, -1.73, 13.98], [-2.22, -3.19, 16.2], [-4.43, -4.65, 16.2], [-4.43, -6.38, 18.41], [-2.22, -1.73, 18.41], [-2.22, -3.19, 20.63], [-4.43, -4.65, 20.63], [-4.45, -6.35, 22.85], [-2.19, -1.75, 22.84], [-2.13, -3.24, 25.05], [-4.45, -4.58, 25.04], [-4.43, -6.75, 26.71], [-2.2, -1.92, 27.3], [-6.65, -9.98, 7.89], [-4.43, 1.64, 7.1], [-4.43, 0.09, 9.44], [-6.65, -8.04, 9.61], [-6.65, -9.57, 11.77], [-4.43, 1.73, 11.77], [-4.43, 0.0, 13.98], [-6.65, -8.11, 13.98], [-6.65, -9.57, 16.2], [-4.43, 1.73, 16.2], [-4.43, 0.0, 18.41], [-6.65, -8.11, 18.41], [-6.65, -9.57, 20.63], [-4.43, 1.73, 20.63], [-4.39, 0.0, 22.84], [-6.65, -8.1, 22.82], [-6.65, -9.54, 25.05], [-4.43, 1.73, 25.07], [-4.45, -0.45, 26.74], [-6.63, -8.27, 27.33], [-11.08, -3.6, 7.89], [-4.43, -11.12, 7.1], [-4.43, -12.67, 9.44], [-11.08, -1.66, 9.61], [-11.08, -3.19, 11.77], [-4.43, -11.03, 11.77], [0.0, 0.0, 13.98], [-11.08, -1.73, 13.98], [-11.08, -3.19, 16.2], [-4.43, -11.03, 16.2], [0.0, 0.0, 18.41], [-11.08, -1.73, 18.41], [-11.08, -3.19, 20.63], [-4.43, -11.03, 20.63], [-13.28, -6.38, 22.83], [-11.07, -1.67, 22.8], [-11.02, -3.11, 25.01], [-4.4, -10.97, 25.01], [-8.87, 6.0, 26.68], [-11.08, -1.88, 27.3], [-5.8, -10.61, 41.04], [-5.16, -3.29, 41.01], [-4.73, 0.52, 40.56], [-8.43, -4.81, 40.47], [-7.68, -10.11, 39.11], [-7.07, -2.85, 39.16], [-4.77, -9.07, 39.05], [-4.16, -1.81, 39.04], [-6.36, -4.99, 37.78], [-2.68, 0.32, 37.6], [-6.65, -8.59, 37.19], [-6.06, -1.34, 37.13], [-7.6, -3.56, 34.33], [-3.76, 1.96, 34.27], [-4.18, -1.88, 33.81], [-4.9, -9.31, 33.68], [-5.66, -4.02, 32.44], [-6.28, -11.26, 32.42], [-8.58, -5.04, 32.32], [-4.76, 0.48, 32.32], [-6.99, -9.13, 31.05], [-6.2, -1.65, 30.98], [-6.67, -5.47, 30.47], [-2.84, 0.05, 30.39], [-11.7, -6.35, 41.04], [-2.21, -5.42, 41.01], [-1.78, -1.6, 40.56], [-5.47, -6.93, 40.47], [-4.73, -12.24, 39.11], [-4.12, -4.98, 39.16], [-10.67, -4.82, 39.05], [-10.06, 2.44, 39.04], [-3.41, -7.11, 37.78], [-8.59, 4.57, 37.6], [-12.56, -4.34, 37.19], [-3.11, -3.47, 37.13], [-4.6, -5.69, 34.33], [-0.79, -0.19, 34.25], [-10.09, 2.35, 33.76], [-10.84, -5.05, 33.66], [-2.73, -6.14, 32.35], [-12.19, -7.01, 32.37], [-5.63, -7.16, 32.34], [-1.82, -1.65, 32.29], [-4.06, -11.27, 30.96], [-3.3, -3.78, 30.86], [-3.8, -7.62, 30.44], [-8.79, 4.26, 30.37], [-8.75, -8.48, 41.04], [-8.11, -1.17, 41.01], [-7.69, 2.65, 40.56], [-11.38, -2.68, 40.47], [-10.63, -7.98, 39.11], [-10.03, -0.72, 39.16], [-7.72, -6.95, 39.05], [-7.11, 0.31, 39.04], [-9.31, -2.86, 37.78], [-5.64, 2.44, 37.6], [-9.61, -6.46, 37.19], [-9.01, 0.78, 37.13], [-10.55, -1.44, 34.25], [-6.74, 4.06, 34.22], [-7.18, 0.25, 33.77], [-7.89, -7.19, 33.71], [-8.61, -1.91, 32.37], [-9.25, -9.15, 32.39], [-11.55, -2.94, 32.24], [-7.71, 2.59, 32.24], [-9.93, -7.0, 31.0], [-9.19, 0.44, 30.76], [-9.6, -3.42, 30.42], [-5.78, 2.12, 30.36]], "largest_force_eV_per_A": 0.066}, "notes_on_the_results": {"warnings": ["TaIrTe₄ has few states at its Fermi level, which its faces, strain or doping can therefore move, and it's calculated without spin–orbit coupling."]}, "run_times": ["structure search with the learned potential PET-MAD and D3 (172 atoms): 207 s on 16 vCPUs (AMD EPYC).", "r²SCAN+rVV10 potentials and edges of a bulk crystal in our DFT code (4 atoms): 5 s on 16 vCPUs (AMD EPYC).", "HSE06 band edges of a bulk crystal in our DFT code (4 atoms): 8 s on 16 vCPUs (AMD EPYC).", "r²SCAN+rVV10 relaxation of a slab in our DFT code, 5 runs (72 to 172 atoms): 75 to 1,900 s each on 16 vCPUs (AMD EPYC, Intel Xeon).", "r²SCAN+rVV10 single point of a slab in our DFT code, 2 runs (172 atoms): 581 to 594 s each on 60 vCPUs (Intel Xeon).", "r²SCAN+rVV10 single point of a slab in our DFT code, 3 runs (72 to 100 atoms): 105 to 434 s each on 16 vCPUs (Intel Xeon)."]}